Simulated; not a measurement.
{"formula": "Fr3Ca2At2Br5", "space_group": "I4/mmm", "property": "relaxed structure and formation energy", "method": {"name": "r²SCAN+rVV10", "program": "our DFT code", "known_error": "On compounds with a large volume per atom in our tests, it missed measured formation enthalpies by 0.06 eV per atom and volumes by 1.7% on average."}, "notes": ["The values with spin–orbit coupling rest on a further run, with no atom moved. All the others leave it out. In our tests on six compounds, our DFT code and VASP differed by 0.01 eV per atom on average in the coupling's effect on the formation energy.", "The hull is built from a list of measured and predicted phases of these elements, in the same method. Most of those were relaxed by a learned potential and then loosely by DFT, which in a few left the potential's cell as it was.", "A label such as Fr1 counts that element's sites, in the structure's order.", "Our list of phases has no other structure of this formula, so none was compared.", "Nearly all the compounds of At and Fr from which the hull is built are copies of like elements' compounds, so a missing competing phase is likelier than usual.", "Spin–orbit coupling, left out unless a result names it, is strong in At. In our r²SCAN tests it raised four astatides' formation energies by 0.2 eV per At atom, lowered KAtF₄'s by as much, and narrowed the astatides' gaps by up to 0.9 eV.", "Astatine and francium have no stable isotopes, so this crystal is radioactive.", "The gap in r²SCAN+rVV10 is typically 20 to 30% too narrow, by our tests.", "With spin–orbit coupling a gap in r²SCAN+rVV10 is usually too narrow, so it needn't be nearer the real one than the gap without."], "structure": {"cell": {"a": 5.701, "c": 30.782}, "sites": [["Fr", "2a", 0, 0, 0], ["Fr", "4e", 0, 0, 0.1745], ["Ca", "4e", 0, 0, 0.4072], ["At", "4e", 0, 0, 0.3033], ["Br", "2b", 0, 0, 0.5], ["Br", "8g", 0, 0.5, 0.0896]], "relaxed_in": "r²SCAN+rVV10", "before_relaxation": {"source": "a guess, made by putting other elements into another crystal's structure, with its cell estimated from like compounds, by learned potentials and a fit to DFT's volumes", "space_group": "I4/mmm", "cell": {"a": 5.82, "c": 31.208}, "sites": [["Fr", "2a", 0, 0, 0], ["Fr", "4e", 0, 0, 0.171], ["Ca", "4e", 0, 0, 0.4063], ["At", "4e", 0, 0, 0.3019], ["Br", "2b", 0, 0, 0.5], ["Br", "8g", 0, 0.5, 0.0909]]}}, "values": {"formation_energy_eV_per_atom": -2.043, "energy_above_hull_meV_per_atom": 0, "band_gap_eV": 4.03, "gap_is_direct": true, "least_direct_gap_eV": 4.03, "density_g_per_cm3": 5.21, "volume_Å3_per_atom": 41.68, "magnetic_order": "none", "formation_energy_with_spin_orbit_eV_per_atom": -2.005, "band_gap_with_spin_orbit_eV": 3.22, "least_direct_gap_with_spin_orbit_eV": 3.22, "dimensions_of_bonding": 3, "is_polar": false, "nearest_neighbours_Å": {"Ca–Br": 2.85, "Ca–At": 3.2, "Fr–Br": 3.87}, "neighbours": {"Fr1": "12 Br (8 at 3.97 and 4 at 4.03 Å) [FrBr₁₂ cuboctahedron]", "Fr2": "4 Br at 3.87 Å and 5 At (1 at 3.96 and 4 at 4.09 Å)", "Ca": "5 Br (4 at 2.85 and 1 at 2.86 Å) and 1 At at 3.20 Å [CaBr₅At octahedron]", "At": "1 Ca at 3.20 Å and 5 Fr (1 at 3.96 and 4 at 4.09 Å)", "Br1": "2 Ca at 2.86 Å (180° apart) and 4 Fr at 4.03 Å", "Br2": "2 Ca at 2.85 Å (176° apart) and 4 Fr (2 at 3.87 and 2 at 3.97 Å)"}, "lowest_mixture_of_other_formulas": [{"formula": "FrCaBr3", "space_group": "Pm-3m", "share_of_atoms": 0.694, "formation_energy_eV_per_atom": -2.239, "structure_is_by_analogy": true}, {"formula": "FrAt", "space_group": "Pm-3m", "share_of_atoms": 0.167, "formation_energy_eV_per_atom": -1.557, "structure_is_by_analogy": true}, {"formula": "FrCaAt3", "space_group": "Pnma", "share_of_atoms": 0.139, "formation_energy_eV_per_atom": -1.589, "structure_is_by_analogy": true}], "energy_above_that_mixture_meV_per_atom": -8}, "notes_on_the_results": {"notes": ["DFT reaches this structure both by itself and after a learned potential has taken the relaxation's first steps. No distortion of lower symmetry was looked for, except any that an order of spins or orbitals brings, so the crystal may be unstable against one.", "Through its 5 Br, Ca shares corners with 5 Ca (Ca–Br–Ca 176 to 180°). That count leaves out Fr and At.", "The formation energy is relative to bcc Fr (a calculated form, as the solid has never been made), fcc Ca, solid At₂ (a calculated form, as the solid has never been made) and solid Br₂.", "The relaxed crystal is itself among the listed phases, one built by analogy with a form of Cs₃Ca₂I₂Br₅.", "No moments survive from a start with parallel spins.", "The band gap is direct, at Γ."]}, "run_times": {"relaxation_and_ground_state": ["The learned potential PET-MAD, first guess at the structure, which DFT may not use (12 atoms): 12 s on 4 vCPUs (AMD EPYC).", "Our DFT code, r²SCAN+rVV10 single point, 3 runs (12 atoms, 25 k-points): from 44 s to 82 s (spin-polarised) on 4 vCPUs (Intel Xeon), summing to 3.5 min.", "Our DFT code, r²SCAN+rVV10 relaxation, 2 runs (12 atoms, 25 k-points): 2.0 min (4 steps) and 7.8 min (16 steps) on 4 vCPUs (Intel Xeon).", "Our DFT code, r²SCAN+rVV10 relaxation (12 atoms, 100 k-points, 2 steps): 18 s on 16 vCPUs (AMD EPYC).", "Our DFT code, r²SCAN+rVV10 single point with band energies (12 atoms, 25 k-points, bands at 26 k-points): 12 s on 16 vCPUs (Intel Xeon).", "Our DFT code, r²SCAN+rVV10 single point with band energies (12 atoms, 25 k-points, bands at 16 k-points): 61 s on 4 vCPUs (Intel Xeon).", "Our DFT code, r²SCAN+rVV10+SOC single point with band energies, 2 runs (12 atoms, 25 k-points): 70 s (bands at 8 k-points) and 4.3 min (with a search for the band edges over many further k-points) on 16 vCPUs (Intel Xeon).", "Together these used 2.5 vCPU-hours."]}}